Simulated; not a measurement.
{"series": "Reactions with SiH4 in the gas: silylation, by its H–SiH3, at a precursor's hfac", "what_changes": "the precursor, which may be a fragment of one or the product of its earlier exchanges, and may never have been made", "about": "These values are gathered from the members' own records, and the series may have further members that aren't given here. A pair of members is compared in the methods that have both. The methods disagree on it if two put it in opposite orders, each by more than any stated margin, and it's otherwise too close to tell if one is within that margin. Signs are counted likewise. A percentage is null where the mean size is within the margin. Agreement between methods doesn't show that they're right.", "quantities": [{"quantity": "the reaction's enthalpy at 298 K, in kJ/mol", "methods_and_checks": ["Single points in def2-TZVPD in PySCF, on ωB97X-D3(BJ) structures (or in a few cases ωB97X-V's) that the learned potential OrbMol-v2 proposed, with harmonic thermal terms. Each is one reaction of free molecules in the gas, which was listed by rule, and the pair may react faster in another way. Against measurements on small molecules, ωB97M-V missed three of our five marks. Its reaction enthalpies are off by 7 kJ/mol on average (8%) in 27 cases with no transition metal, which passed, and by 20 (24%) in 14 with one, which missed. Its 16 rates of abstraction are off threefold on average, which passed. Its 12 other rates are off twentyfold, and their changes between like cases by 106%, which missed. The worst are its only two of transition metals: Ti(NMe2)4 with NH3 is ten million times too slow, for no known reason, and Fe(CO)4 with H2, which changes spin, 20,000 times too fast. Its 20 activation energies are off by 7 kJ/mol (42%), which missed. In that order CCSD(T), which lacks that Ti case, is off by 6%, 16%, elevenfold, eightfold and 21%. Four more cases have no calculated rate. Nearly all the rates are of silanes and germanes, and none is of Mo, W, Ru, Rh or Ir, nor of an exchange between centres, a silylation, an addition to an oxo or a transfer of O."], "members": [{"member": "Cu(hfac)(cod) + SiH4 → Cu(SiH3)(cod) + Hhfac (cod is 1,5-cyclooctadiene, C8H12) (hfac is hexafluoroacetylacetonate, C5HO2F6)", "ωB97M-V": 144.2, "PW6B95-D3(BJ)": 141.6, "PBE0-D3(BJ)": 135.1, "r²SCAN-D4": 160.0}, {"member": "Cu(hfac)(vtms) + SiH4 → Cu(SiH3)(vtms) + Hhfac (vtms is vinyltrimethylsilane, SiC5H12) (hfac is hexafluoroacetylacetonate, C5HO2F6)", "ωB97M-V": 142.8, "PW6B95-D3(BJ)": 140.6, "PBE0-D3(BJ)": 134.5, "r²SCAN-D4": 159.0}, {"member": "Ir(hfac)(CO)2 + SiH4 → Ir(SiH3)(CO)2 + Hhfac (hfac is hexafluoroacetylacetonate, C5HO2F6)", "ωB97M-V": 137.0, "PW6B95-D3(BJ)": 128.7, "PBE0-D3(BJ)": 123.6, "r²SCAN-D4": 137.7}, {"member": "Rh(hfac)(CO)2 + SiH4 → Rh(SiH3)(CO)2 + Hhfac (hfac is hexafluoroacetylacetonate, C5HO2F6)", "note": "Its own record has doubts.", "ωB97M-V": 112.8, "PW6B95-D3(BJ)": 106.6, "PBE0-D3(BJ)": 101.1, "r²SCAN-D4": 123.5}], "agreement": {"margin": 4.0, "all methods": {"on_each_member's_sign": {"agree": 4, "disagree": 0}, "on_each_pair's_order": {"agree": 5, "disagree": 0, "too_close_to_tell": 1}}, "PW6B95-D3(BJ) against ωB97M-V": {"on_each_member's_sign": {"agree": 4, "disagree": 0}, "on_each_pair's_order": {"agree": 5, "disagree": 0, "too_close_to_tell": 1}, "mean_difference": -4.83, "mean_absolute_difference_as_percent_of_the_mean_size": 3.6, "mean_absolute_difference_in_changes_between_members_as_percent_of_their_mean_size": 21.9}, "PBE0-D3(BJ) against ωB97M-V": {"on_each_member's_sign": {"agree": 4, "disagree": 0}, "on_each_pair's_order": {"agree": 5, "disagree": 0, "too_close_to_tell": 1}, "mean_difference": -10.6, "mean_absolute_difference_as_percent_of_the_mean_size": 7.9, "mean_absolute_difference_in_changes_between_members_as_percent_of_their_mean_size": 17.9}, "r²SCAN-D4 against ωB97M-V": {"on_each_member's_sign": {"agree": 4, "disagree": 0}, "on_each_pair's_order": {"agree": 5, "disagree": 0, "too_close_to_tell": 1}, "mean_difference": 10.8, "mean_absolute_difference_as_percent_of_the_mean_size": 8.1, "mean_absolute_difference_in_changes_between_members_as_percent_of_their_mean_size": 51.6}}}, {"quantity": "the enthalpy of the fastest path's highest saddle over the free reactants at 298 K, in kJ/mol", "methods_and_checks": ["Single points in def2-TZVPD in PySCF, on ωB97X-D3(BJ) structures (or in a few cases ωB97X-V's) that the learned potential OrbMol-v2 proposed, with harmonic thermal terms. Each is one reaction of free molecules in the gas, which was listed by rule, and the pair may react faster in another way. Against measurements on small molecules, ωB97M-V missed three of our five marks. Its reaction enthalpies are off by 7 kJ/mol on average (8%) in 27 cases with no transition metal, which passed, and by 20 (24%) in 14 with one, which missed. Its 16 rates of abstraction are off threefold on average, which passed. Its 12 other rates are off twentyfold, and their changes between like cases by 106%, which missed. The worst are its only two of transition metals: Ti(NMe2)4 with NH3 is ten million times too slow, for no known reason, and Fe(CO)4 with H2, which changes spin, 20,000 times too fast. Its 20 activation energies are off by 7 kJ/mol (42%), which missed. In that order CCSD(T), which lacks that Ti case, is off by 6%, 16%, elevenfold, eightfold and 21%. Four more cases have no calculated rate. Nearly all the rates are of silanes and germanes, and none is of Mo, W, Ru, Rh or Ir, nor of an exchange between centres, a silylation, an addition to an oxo or a transfer of O."], "members": [{"member": "Cu(hfac)(cod) + SiH4 → Cu(SiH3)(cod) + Hhfac (cod is 1,5-cyclooctadiene, C8H12) (hfac is hexafluoroacetylacetonate, C5HO2F6)", "ωB97M-V": 122.0, "PW6B95-D3(BJ)": 120.0, "PBE0-D3(BJ)": 103.7, "r²SCAN-D4": 105.7}, {"member": "Cu(hfac)(vtms) + SiH4 → Cu(SiH3)(vtms) + Hhfac (vtms is vinyltrimethylsilane, SiC5H12) (hfac is hexafluoroacetylacetonate, C5HO2F6)", "ωB97M-V": 137.5, "PW6B95-D3(BJ)": 134.3, "PBE0-D3(BJ)": 116.0, "r²SCAN-D4": 117.2}, {"member": "Ir(hfac)(CO)2 + SiH4 → Ir(SiH3)(CO)2 + Hhfac (hfac is hexafluoroacetylacetonate, C5HO2F6)", "ωB97M-V": 76.9, "PW6B95-D3(BJ)": 80.1, "PBE0-D3(BJ)": 61.7, "r²SCAN-D4": 61.9}], "agreement": {"margin": 4.0, "all methods": {"on_each_member's_sign": {"agree": 3, "disagree": 0}, "on_each_pair's_order": {"agree": 3, "disagree": 0}}, "PW6B95-D3(BJ) against ωB97M-V": {"on_each_member's_sign": {"agree": 3, "disagree": 0}, "on_each_pair's_order": {"agree": 3, "disagree": 0}, "mean_difference": -0.667, "mean_absolute_difference_as_percent_of_the_mean_size": 2.5, "mean_absolute_difference_in_changes_between_members_as_percent_of_their_mean_size": 10.6}, "PBE0-D3(BJ) against ωB97M-V": {"on_each_member's_sign": {"agree": 3, "disagree": 0}, "on_each_pair's_order": {"agree": 3, "disagree": 0}, "mean_difference": -18.3, "mean_absolute_difference_as_percent_of_the_mean_size": 16.3, "mean_absolute_difference_in_changes_between_members_as_percent_of_their_mean_size": 10.4}, "r²SCAN-D4 against ωB97M-V": {"on_each_member's_sign": {"agree": 3, "disagree": 0}, "on_each_pair's_order": {"agree": 3, "disagree": 0}, "mean_difference": -17.2, "mean_absolute_difference_as_percent_of_the_mean_size": 15.3, "mean_absolute_difference_in_changes_between_members_as_percent_of_their_mean_size": 8.7}}}]}